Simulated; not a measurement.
{"material": "Pm-3m Sr₃BiN(100) on Fm-3m RbCl(100)", "family": "junctions of semiconductors and insulators", "design": {"substrate": "RbCl", "film": "Sr3BiN", "fit": 1}, "method": "One abrupt interface between two stoichiometric slabs in vacuum, at 0 K, with the film strained to the substrate. Indices are on the axes of each space group's standard setting. Each crystal was relaxed beforehand in r²SCAN+rVV10 in VASP. The learned potential PET-MAD ranked its faces and endings, and with D3 chose the arrangement, and but for magnetic metals and some other magnets set the film's thinning and inner displacements and each slab's far face, which DFT holds as they are. r²SCAN+rVV10 in our DFT code (PAW, 480 eV, dipole correction) relaxed up to 6 Å on each side of the interface, and the same atoms of each slab alone, for up to three pairs of endings. The values are those of the pair with the highest work of separation less the cost of its two cuts, which is the potential's less what the bare slabs gain in DFT. Band edges are those of the unstrained bulk crystals in HSE06, plus any spin–orbit shift, lined up by the atoms' potentials in each slab's middle, and followed to the interface along any field there. The spin–orbit shifts of Sr₃BiN are HSE06's own, on that build. They're how far the whole zone's edges move, against the mean potential, when the coupling is turned on. The spin–orbit shifts of RbCl are from r²SCAN in VASP.", "check_against_measurements": {"summary": "The valence offsets were compared with published measurements on 103 pairs, whatever face was measured, and the conduction offsets on 40, many of them derived from measured gaps. They were 0.91 and 0.93 eV off (root mean square). Half of the valence offsets were within 0.38 eV, but 19 missed by over 1 eV, and the worst by 3.9 eV. Sorted afterwards, those with a face that is said to be made neutral by a partly filled plane, or with a warning of a field, did no better than predicting no change, and those with a gap of over 6 eV were about 1.2 eV off. The work and the dipole are unchecked. About a fifth of the library was added after this comparison: most of its magnets, ordered alloys and semimetals, every crystal of over 24 atoms, and those with Pr, Nd or a noble gas.", "properties": {"valence offset": {"bar": "missed, with a mean error in a change of 0.92 eV, against a bar of 0.35 and 1.76 for predicting no change", "least_change_taken_as_resolved": "0.95 eV"}, "conduction offset": {"bar": "missed, with a mean error in a change of 0.70 eV, against a bar of 0.35 and 1.42 for predicting no change", "least_change_taken_as_resolved": "0.95 eV"}}}, "known_limit": "Our DFT code often warns that a k-mesh, which is shifted off Γ, lacks the crystal's symmetry. For 107 bulk crystals with that warning, the HSE06 gaps were within 0.1 eV of VASP's. Its effect on the slabs is untested.", "warnings": ["Nothing tests how far the two crystals would react in time, or whether this interface could be grown. Other faces, endings or oxygen contents can give very different values."], "caution": "Some of these results are doubtful; see the notes after them.", "substrate": {"formula": "RbCl", "space_group": "Fm-3m", "lattice_lengths_A": [6.553, 6.553, 6.553], "face": "(100)", "cells_in_the_ending": 1, "outer_planes_before_relaxing": "RbCl, RbCl at 3.3 Å", "on_the_relaxed_bare_face": "each element's outermost atom lies at a depth of 0.0 Å for Rb and 0.0 Å for Cl", "hse06_gap_eV": 6.29, "r2scan_rvv10_gap_without_spin_orbit_coupling_eV": 5.52, "spin_orbit_coupling_included": true, "bare_ionisation_energy_eV": 6.93, "bare_electron_affinity_eV": 0.64}, "film": {"formula": "Sr3BiN", "space_group": "Pm-3m", "lattice_lengths_A": [5.209, 5.209, 5.209], "face": "(100)", "cells_in_the_ending": 2, "outer_planes_before_relaxing": "Sr₂N, Sr₂Bi₂ at 2.6 Å", "on_the_relaxed_bare_face": "each element's outermost atom lies at a depth of 0.0 Å for Sr, 0.1 Å for N and 2.4 Å for Bi", "note": "The lattice lengths are the unstrained crystal's, and the bare levels the strained film's.", "hse06_gap_eV": 0.58, "r2scan_rvv10_gap_without_spin_orbit_coupling_eV": 0.55, "spin_orbit_coupling_included": true, "bare_ionisation_energy_eV": 2.02, "bare_electron_affinity_eV": 1.45}, "fit": "4 cells of Sr₃BiN(100) on 5 of RbCl(100), with [010] along [01-3], in 107.4 Å² and 160 atoms; the film is strained by −0.5% and −0.5% in the plane and +0.4% along its normal", "values": {"valence_offset_eV": 5.23, "conduction_offset_eV": -0.49, "work_of_separation_J_per_m2": 0.39, "shortest_distance_across_A": 2.92, "interface_dipole_eV": 0.32, "alignment": "straddling (type I), with the lower conduction edge in Sr₃BiN and the higher valence edge in Sr₃BiN"}, "standard_errors": {}, "definitions": {"valence_offset_eV": "The film's valence edge less the substrate's.", "conduction_offset_eV": "The film's conduction edge less the substrate's.", "work_of_separation_J_per_m2": "The energy to part the interface into two relaxed slabs, with the film still strained.", "shortest_distance_across_A": "The shortest distance between an atom of the substrate and one of the film.", "interface_dipole_eV": "How far joining raises the film's levels against the substrate's, from where a common vacuum level puts them."}, "search": ["the learned potential PET-MAD, with D3's dispersion, relaxed 32 placings, and has a work of separation of 0.43 J/m² for this one", "RbCl ends, before relaxing and in one cell of its face, in RbCl, RbCl at 3.3 Å", "Sr₃BiN(100) is made neutral by a partly filled outer plane, and ends, before relaxing and in 2 cells of its face, in Sr₂N, Sr₂Bi₂ at 2.6 Å"], "other_endings": [], "bonding": "shortest distance across 2.92 Å (N–Rb, the film's atom first); contacts within 1.17 times their covalent radii and 0.7 Å of both atoms' shortest: N–Rb 1.9 per nm² at 2.92–2.93 Å, Sr–Cl 5.6 per nm² at 2.98–3.28 Å, Sr–Rb 3.7 per nm² at 3.44–4.63 Å", "structure": {"cell_A": [[4.634, 9.268, 0.0], [-9.268, 4.634, 0.0], [0.0, 0.0, 60.48]], "symbols": "Rb Cl Rb Cl Rb Cl Rb Cl Rb Cl Rb Cl Rb Cl Rb Cl Rb Cl Rb Cl Rb Cl Rb Cl Rb Cl Rb Cl Rb Cl Rb Cl Rb Cl Rb Cl Rb Cl Rb Cl Rb Cl Rb Cl Rb Cl Rb Cl Rb Cl Rb Cl Rb Cl Rb Cl Rb Cl Rb Cl Sr Sr N Sr Bi Sr Bi Sr Sr N Sr Sr N Sr Bi Sr Bi Sr Sr N Sr Sr N Sr Bi Sr Bi Sr Sr N Sr Sr N Sr Bi Sr Bi Sr Sr N Sr Sr N Sr Bi Sr Bi Sr Sr N Sr Sr N Sr Bi Sr Bi Sr Sr N Sr Sr N Sr Bi Sr Bi Sr Sr N Sr Sr N Sr Bi Sr Bi Sr Sr N Sr Sr N Sr Bi Sr Bi Sr Sr N Sr Sr N Sr Bi Sr Bi Sr Sr N", "substrate_atoms": 60, "positions_from_the_learned_potential_A": [[-2.32, 6.95, 7.75], [-4.64, 4.64, 7.75], [-4.63, 4.64, 11.01], [-2.31, 6.96, 11.0], [-2.32, 6.95, 14.29], [-4.63, 4.63, 14.29], [-4.63, 4.63, 17.57], [-2.32, 6.95, 17.57], [-2.34, 6.92, 20.87], [-4.67, 4.64, 20.74], [-4.77, 4.75, 23.86], [-2.24, 6.65, 24.49], [-2.32, 11.59, 7.75], [-4.64, 9.27, 7.75], [-4.63, 9.28, 11.01], [-2.31, 11.59, 11.0], [-2.32, 11.58, 14.29], [-4.63, 9.27, 14.29], [-4.63, 9.27, 17.57], [-2.32, 11.58, 17.57], [-2.31, 11.56, 20.79], [-4.59, 9.29, 21.25], [-4.61, 9.31, 24.73], [-2.39, 11.6, 24.2], [-6.95, 6.95, 7.75], [-0.0, 0.0, 7.75], [-9.26, 4.64, 11.01], [-6.95, 6.96, 11.0], [-6.95, 6.95, 14.29], [0.0, 0.0, 14.29], [0.0, 0.0, 17.57], [-6.95, 6.95, 17.57], [-6.92, 7.04, 20.71], [-0.01, 0.03, 20.82], [0.1, 0.31, 23.88], [-6.79, 7.13, 23.93], [2.31, 6.95, 7.75], [-0.0, 4.64, 7.75], [0.01, 4.64, 11.01], [2.32, 6.96, 11.0], [2.32, 6.95, 14.29], [0.0, 4.63, 14.29], [0.0, 4.63, 17.57], [2.32, 6.95, 17.57], [2.34, 6.92, 20.82], [0.0, 4.66, 21.14], [0.29, 4.62, 24.56], [2.54, 7.49, 25.08], [-2.32, 2.32, 7.75], [-0.0, 9.27, 7.75], [0.01, 9.28, 11.01], [-2.31, 2.32, 11.0], [-2.32, 2.32, 14.29], [0.0, 9.27, 14.29], [0.0, 9.27, 17.57], [-2.32, 2.32, 17.57], [-2.35, 2.36, 20.83], [0.01, 9.22, 20.93], [-0.18, 9.05, 24.08], [-2.81, 2.23, 24.39], [0.95, 5.36, 52.63], [-0.08, 9.09, 52.73], [1.95, 7.34, 52.65], [2.14, 7.71, 50.2], [-1.49, 6.25, 50.28], [-0.42, 2.6, 50.12], [0.85, 10.93, 49.96], [0.85, 5.13, 47.68], [-0.33, 8.56, 47.59], [1.99, 7.41, 47.52], [3.14, 9.72, 47.47], [-2.63, 3.97, 47.58], [-0.32, 2.79, 47.66], [1.99, 7.42, 44.97], [-1.48, 6.26, 44.97], [-0.32, 2.79, 44.97], [0.83, 10.9, 44.97], [0.83, 5.11, 42.35], [-0.32, 8.58, 42.35], [1.99, 7.42, 42.35], [3.15, 9.74, 42.35], [-2.64, 3.95, 42.35], [-0.32, 2.79, 42.35], [1.99, 7.42, 39.74], [-1.48, 6.26, 39.74], [-0.32, 2.79, 39.74], [0.83, 10.9, 39.74], [0.83, 5.11, 37.12], [-0.32, 8.58, 37.12], [1.99, 7.42, 37.12], [3.15, 9.74, 37.12], [-2.64, 3.95, 37.12], [-0.32, 2.79, 37.12], [1.99, 7.42, 34.51], [-1.48, 6.26, 34.51], [-0.32, 2.79, 34.51], [0.83, 10.9, 34.51], [0.83, 5.09, 31.97], [-0.3, 8.6, 31.9], [1.99, 7.41, 31.82], [3.17, 9.77, 31.75], [-2.64, 3.92, 31.88], [-0.32, 2.79, 31.96], [1.91, 7.24, 29.32], [-1.49, 6.3, 29.5], [-0.19, 3.13, 29.19], [0.8, 10.9, 29.31], [-1.6, 0.83, 26.86], [-2.57, 4.53, 26.69], [-0.27, 2.68, 26.79], [-3.68, 7.67, 52.63], [-4.71, 11.4, 52.73], [-2.68, 9.65, 52.65], [-2.5, 10.03, 50.2], [-6.13, 8.57, 50.28], [-5.05, 4.92, 50.12], [-3.78, 13.25, 49.96], [-3.79, 7.45, 47.68], [-4.97, 10.88, 47.59], [-2.65, 9.73, 47.52], [-1.49, 12.04, 47.47], [-7.26, 6.28, 47.58], [-4.96, 5.1, 47.66], [-2.64, 9.74, 44.97], [-6.12, 8.58, 44.97], [-4.96, 5.11, 44.97], [-3.8, 13.22, 44.97], [-3.8, 7.42, 42.35], [-4.96, 10.9, 42.35], [-2.64, 9.74, 42.35], [-1.48, 12.06, 42.35], [-7.28, 6.26, 42.35], [-4.96, 5.11, 42.35], [-2.64, 9.74, 39.74], [-6.12, 8.58, 39.74], [-4.96, 5.11, 39.74], [-3.8, 13.22, 39.74], [-3.8, 7.42, 37.12], [-4.96, 10.9, 37.12], [-2.64, 9.74, 37.12], [-1.48, 12.06, 37.12], [-7.28, 6.26, 37.12], [-4.96, 5.11, 37.12], [-2.64, 9.74, 34.51], [-6.12, 8.58, 34.51], [-4.96, 5.11, 34.51], [-3.8, 13.22, 34.51], [-3.81, 7.4, 32.0], [-4.95, 10.92, 31.87], [-2.64, 9.73, 31.85], [-1.49, 12.08, 31.81], [-7.3, 6.25, 31.85], [-4.97, 5.1, 31.97], [-2.71, 9.55, 29.4], [-6.07, 8.62, 29.44], [-4.83, 5.34, 29.29], [-3.84, 13.21, 29.24], [-1.42, 12.17, 26.97], [-7.09, 6.57, 26.86], [-5.03, 4.9, 26.85]], "relaxed_positions_A": [[-2.32, 6.95, 7.75], [-4.64, 4.64, 7.75], [-4.63, 4.64, 11.01], [-2.31, 6.96, 11.0], [-2.32, 6.95, 14.29], [-4.63, 4.63, 14.29], [-4.63, 4.63, 17.57], [-2.32, 6.95, 17.57], [-2.33, 6.91, 20.94], [-4.69, 4.64, 20.7], [-4.85, 4.76, 23.84], [-2.23, 6.54, 24.32], [-2.32, 11.59, 7.75], [-4.64, 9.27, 7.75], [-4.63, 9.28, 11.01], [-2.31, 11.59, 11.0], [-2.32, 11.58, 14.29], [-4.63, 9.27, 14.29], [-4.63, 9.27, 17.57], [-2.32, 11.58, 17.57], [-2.32, 11.55, 20.84], [-4.58, 9.28, 20.9], [-4.57, 9.33, 25.12], [-2.43, 11.56, 24.17], [-6.95, 6.95, 7.75], [-0.0, 0.0, 7.75], [-9.26, 4.64, 11.01], [-6.95, 6.96, 11.0], [-6.95, 6.95, 14.29], [0.0, 0.0, 14.29], [0.0, 0.0, 17.57], [-6.95, 6.95, 17.57], [-6.92, 7.07, 20.75], [0.01, 0.05, 20.78], [0.11, 0.48, 23.86], [-6.74, 7.29, 23.94], [2.31, 6.95, 7.75], [-0.0, 4.64, 7.75], [0.01, 4.64, 11.01], [2.32, 6.96, 11.0], [2.32, 6.95, 14.29], [0.0, 4.63, 14.29], [0.0, 4.63, 17.57], [2.32, 6.95, 17.57], [2.37, 6.92, 21.0], [0.0, 4.65, 20.94], [0.48, 4.81, 24.96], [2.59, 7.51, 24.77], [-2.32, 2.32, 7.75], [-0.0, 9.27, 7.75], [0.01, 9.28, 11.01], [-2.31, 2.32, 11.0], [-2.32, 2.32, 14.29], [0.0, 9.27, 14.29], [0.0, 9.27, 17.57], [-2.32, 2.32, 17.57], [-2.36, 2.37, 20.92], [0.02, 9.22, 20.9], [-0.23, 9.01, 24.11], [-2.87, 2.2, 24.31], [0.95, 5.36, 52.55], [-0.08, 9.09, 52.65], [1.95, 7.34, 52.57], [2.13, 7.71, 50.12], [-1.5, 6.25, 50.2], [-0.42, 2.6, 50.04], [0.85, 10.93, 49.88], [0.84, 5.13, 47.6], [-0.34, 8.57, 47.51], [1.98, 7.41, 47.43], [3.14, 9.73, 47.38], [-2.63, 3.97, 47.5], [-0.33, 2.79, 47.57], [1.99, 7.42, 44.88], [-1.49, 6.26, 44.88], [-0.33, 2.79, 44.88], [0.83, 10.9, 44.88], [0.83, 5.11, 42.27], [-0.33, 8.58, 42.27], [1.99, 7.42, 42.27], [3.15, 9.74, 42.27], [-2.64, 3.95, 42.27], [-0.33, 2.79, 42.27], [1.99, 7.42, 39.65], [-1.49, 6.26, 39.65], [-0.33, 2.79, 39.65], [0.83, 10.9, 39.65], [0.83, 5.11, 37.04], [-0.33, 8.58, 37.04], [1.99, 7.42, 37.04], [3.15, 9.74, 37.04], [-2.64, 3.95, 37.04], [-0.33, 2.79, 37.04], [1.99, 7.42, 34.42], [-1.49, 6.26, 34.42], [-0.33, 2.79, 34.42], [0.83, 10.9, 34.42], [0.82, 5.09, 31.9], [-0.31, 8.59, 31.83], [1.99, 7.41, 31.74], [3.17, 9.77, 31.7], [-2.64, 3.94, 31.81], [-0.32, 2.79, 31.84], [1.92, 7.26, 29.28], [-1.47, 6.32, 29.35], [-0.22, 3.11, 29.15], [0.8, 10.89, 29.23], [-1.61, 0.75, 26.83], [-2.62, 4.41, 26.6], [-0.28, 2.61, 26.74], [-3.68, 7.67, 52.55], [-4.71, 11.4, 52.65], [-2.68, 9.65, 52.57], [-2.5, 10.03, 50.12], [-6.13, 8.57, 50.2], [-5.05, 4.92, 50.04], [-3.79, 13.25, 49.88], [-3.79, 7.45, 47.6], [-4.97, 10.88, 47.51], [-2.65, 9.73, 47.43], [-1.49, 12.04, 47.38], [-7.27, 6.28, 47.5], [-4.96, 5.11, 47.57], [-2.64, 9.74, 44.88], [-6.12, 8.58, 44.88], [-4.96, 5.11, 44.88], [-3.8, 13.22, 44.88], [-3.8, 7.42, 42.27], [-4.96, 10.9, 42.27], [-2.64, 9.74, 42.27], [-1.49, 12.06, 42.27], [-7.28, 6.26, 42.27], [-4.96, 5.11, 42.27], [-2.64, 9.74, 39.65], [-6.12, 8.58, 39.65], [-4.96, 5.11, 39.65], [-3.8, 13.22, 39.65], [-3.8, 7.42, 37.04], [-4.96, 10.9, 37.04], [-2.64, 9.74, 37.04], [-1.49, 12.06, 37.04], [-7.28, 6.26, 37.04], [-4.96, 5.11, 37.04], [-2.64, 9.74, 34.42], [-6.12, 8.58, 34.42], [-4.96, 5.11, 34.42], [-3.8, 13.22, 34.42], [-3.81, 7.41, 31.93], [-4.96, 10.92, 31.82], [-2.65, 9.73, 31.77], [-1.48, 12.09, 31.74], [-7.3, 6.26, 31.77], [-4.97, 5.11, 31.84], [-2.71, 9.56, 29.36], [-6.07, 8.63, 29.32], [-4.82, 5.34, 29.23], [-3.86, 13.17, 29.14], [-1.45, 12.11, 26.93], [-7.12, 6.49, 26.83], [-5.07, 4.84, 26.76]], "largest_force_eV_per_A": 0.047}, "notes_on_the_results": {"warnings": ["Sr₃BiN's bare levels, and so the dipole, are those of its partly filled plane, and may be far from a real surface's. So may the line-up, where the crystals hardly bond.", "The comparison with measurements had no search of the whole zone, and took every spin–orbit shift from r²SCAN, so it doesn't test how the edges of Sr₃BiN are found here."]}, "run_times": ["structure search with the learned potential PET-MAD and D3 (160 atoms): 201 s on 16 vCPUs (AMD EPYC).", "r²SCAN+rVV10 potentials and edges of a bulk crystal in our DFT code, 2 runs (2 to 5 atoms): 4 to 5 s each on 16 vCPUs (AMD EPYC).", "HSE06 band edges of a bulk crystal in our DFT code, 2 runs (2 to 5 atoms): 5 to 6 s each on 16 vCPUs (AMD EPYC).", "r²SCAN+rVV10 relaxation of a slab in our DFT code, 3 runs (60 to 160 atoms): 45 to 1,155 s each on 16 vCPUs (Intel Xeon).", "r²SCAN+rVV10 single point of a slab in our DFT code, 3 runs (60 to 160 atoms): 26 to 228 s each on 16 vCPUs (Intel Xeon).", "HSE06 band edges of RbCl, at listed points and over the zone, in our DFT code (2 atoms): 8 s on 16 vCPUs (AMD EPYC).", "HSE06 band edges of Sr₃BiN, at listed points and over the zone, in our DFT code (5 atoms): 8 s on 16 vCPUs (AMD EPYC).", "HSE06 band edges of Sr₃BiN over the zone, without and with spin–orbit coupling, each started from r²SCAN, in our DFT code (5 atoms): 65 s on 16 vCPUs (Intel Xeon)."]}